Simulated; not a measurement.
{"formula": "V5Ge2Si", "space_group": "I4/mcm", "property": "orbital make-up of the electronic states", "method": {"name": "r²SCAN, with Löwdin's projections of the states", "program": "our DFT code", "known_error": "In our tests on 61 crystals, our DFT code and VASP agreed within 0.05 eV on a centre and 1 point on a share nine times in ten, but another choice of orbitals often changes a share by 10 to 60% of itself, and typically moves a centre by 0.1 eV, or by 0.3 for an early metal's d and 0.7 for a metal's p."}, "notes": ["Our DFT code projects the states on free atoms' orbitals, made orthogonal by Löwdin's method, and our own script averages over energy, so counts and shares are approximate.", "A shell's centre is the mean energy of the middle 80% of its filled states, over all its element's atoms, and its marks are the means around their 10% and 90% points. Its count includes its share of the bonds, so a formally empty shell has one too.", "Energies are from the Fermi level, and states are counted down to −17 eV. A shell may have gaps between its marks, so its centre is a mean and needn't be a level. Weight in a distant band can pull a mark far out, and the centre too.", "Densities of states are of both spins, and are converged to about 5%, except beside narrow peaks and in dips. Those at the Fermi level are averaged over about 0.1 eV, so beside a steep edge they take in its tail.", "The rest of the states lies in shells that aren't named, such as most elements' outer s, or in no orbital, as between the atoms. Most metals' empty p shells aren't projected on, so their neighbours' counts and shares take in part of that weight."], "caution": "The crystal's structure or ground state is in some doubt; see the notes after the results.", "structure": {"cell": {"a": 9.516, "c": 4.745}, "sites": [["V", "4b", 0, 0.5, 0.25], ["V", "16k", 0.0744, 0.2219, 0], ["Ge", "8h", 0.1656, 0.6656, 0], ["Si", "4a", 0, 0, 0.25]], "relaxed_in": "r²SCAN", "starting_structure": "a guess, made by putting other elements into another crystal's structure, and relaxing or resizing it with learned potentials"}, "values": {"filled_shells": {"V 3d": {"electrons_per_atom": 4.0, "centre_eV": -1.83, "lower_mark_eV": -4.5, "upper_mark_eV": -0.4}, "Ge 4s": {"electrons_per_atom": 1.4, "centre_eV": -9.61, "lower_mark_eV": -10.7, "upper_mark_eV": -6.7}, "Ge 4p": {"electrons_per_atom": 3.1, "centre_eV": -3.65, "lower_mark_eV": -5.8, "upper_mark_eV": -1.9}, "Si 3p": {"electrons_per_atom": 3.1, "centre_eV": -4.37, "lower_mark_eV": -8.6, "upper_mark_eV": -2.2}}, "states_at_the_fermi_level_per_eV_per_atom": 0.46, "mean_states_per_eV_per_atom_in_ranges_from_the_fermi_level": {"−1.5 to 0 eV": 0.91, "−0.3 to 0 eV": 0.74, "0 to 0.3 eV": 0.54, "0 to 1.5 eV": 0.91}, "shares_at_the_fermi_level_percent": {"V 3d": 87, "Ge 4p": 4, "Si 3p": 1, "the rest": 7}, "states_at_the_fermi_level_per_eV_per_atom_of_its_element": {"V 3d": 0.65, "Ge 4s": 0.005, "Ge 4p": 0.074, "Si 3p": 0.054}}, "ground_state": {"method": "r²SCAN", "program": "our DFT code", "energy_above_hull_meV_per_atom": 0, "magnetic_order": "antiferromagnetic"}, "notes_on_the_results": {"notes": ["Within 1.5 eV of the Fermi level the density of states, per eV and atom and averaged over about 0.1 eV, is highest (1.36) at −1.35 eV. It stays above half of that from −1.58 to −0.68 eV, which reaches beyond those 1.5 eV. Within 1.5 eV of the Fermi level it is lowest (0.46) at the Fermi level.", "The remaining notes are on the crystal's structure and ground state.", "DFT often gives a metal weak moments that the real one lacks, so this one's may not be real."]}, "run_times": {"this_property": ["Our DFT code, r²SCAN single point with density of states (16 atoms, 9×9×9 k-mesh, 16×16×16 k-mesh for the density of states, spin-polarised): 3.4 min on 16 vCPUs (AMD EPYC)."]}}